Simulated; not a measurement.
{"formula": "KHgF4", "space_group": "I4/mcm", "property": "band gap", "method": {"name": "HSE06, without phonons or spin–orbit coupling, but for the values that name the coupling", "program": "dft", "known_error": "We have no test on such magnets, and in our tests on 44 magnetic insulators of 3d metals HSE06 missed the measured gap by 0.7 eV on average."}, "notes": ["Whether the gap is direct is judged in the zone of the magnetic cell, which is twice as large as the crystal's primitive cell and folds its bands.", "That is with the moments along c, and is only an estimate, since a magnet's band edges may be other states in the two methods.", "The remaining notes are on the crystal's structure and ground state.", "r²SCAN can choose the wrong magnetic order, or give one to a crystal that really has none."], "values": {"band_gap_eV": 2.37, "gap_type": "indirect, but nearly direct", "least_direct_gap_eV": 2.39, "band_gap_with_spin_orbit_eV": 2.3, "sizes_of_the_largest_moments_within_atomic_spheres_μB": {"Hg": 0.35, "F": 0.17}}, "structure": {"cell": {"a": 5.777, "c": 12.06}, "sites": [["K", "4a", 0, 0, 0.25], ["Hg", "4d", 0, 0.5, 0], ["F", "16l", 0.1871, 0.6871, 0.1135]], "relaxed_in": "r²SCAN", "starting_structure": "a guess, made by putting other elements into another crystal's structure, and relaxing or resizing it with learned potentials"}, "ground_state": {"method": "r²SCAN", "program": "dft", "energy_above_hull_meV_per_atom": 0, "band_gap_eV": 1.06, "band_gap_with_spin_orbit_eV": 0.99, "magnetic_order": "antiferromagnetic"}, "notes_on_the_results": {"notes": ["The gap with spin–orbit coupling is HSE06's, less the 0.07 eV that the coupling takes from the gap in r²SCAN on this structure."]}, "run_times": {"this_property": ["HSE06 single point with band energies (24 atoms, 16 k-points, bands at 5 k-points, spin-polarised): 32 s on 16 vCPUs (AMD EPYC)."]}}